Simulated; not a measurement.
{"formula": "Pt2HfAl", "space_group": "P6_3/mmc", "property": "orbital make-up of the electronic states", "method": {"name": "r²SCAN, with Löwdin's projections of the states", "program": "our DFT code", "known_error": "In our tests on 61 crystals, our DFT code and VASP agreed within 0.05 eV on a centre and 1 point on a share nine times in ten, but another choice of orbitals often changes a share by 10 to 60% of itself, and typically moves a centre by 0.1 eV, or by 0.3 for an early metal's d and 0.7 for a metal's p."}, "notes": ["Our DFT code projects the states on free atoms' orbitals, made orthogonal by Löwdin's method, and our own script averages over energy, so counts and shares are approximate.", "A shell's centre is the mean energy of the middle 80% of its filled states, over all its element's atoms, and its marks are the means around their 10% and 90% points. Its count includes its share of the bonds, so a formally empty shell has one too.", "Energies are from the Fermi level, and states are counted down to −12 eV, or −17 for Hf 5d and Al 3p. A shell may have gaps between its marks, so its centre is a mean and needn't be a level. Weight in a distant band can pull a mark far out, and the centre too.", "Densities of states are of both spins, and are converged to about 5%, except beside narrow peaks and in dips. Those at the Fermi level are averaged over about 0.1 eV, so beside a steep edge they take in its tail.", "The rest of the states lies in shells that aren't named, such as most elements' outer s, or in no orbital, as between the atoms. Most metals' empty p shells aren't projected on, so their neighbours' counts and shares take in part of that weight.", "These states are calculated without spin–orbit coupling, which would split Hf 5d and Pt 5d."], "values": {"filled_shells": {"Hf 5d": {"electrons_per_atom": 2.8, "centre_eV": -3.0, "lower_mark_eV": -6.4, "upper_mark_eV": -0.4}, "Pt 5d": {"electrons_per_atom": 8.9, "centre_eV": -4.02, "lower_mark_eV": -5.9, "upper_mark_eV": -2.0}, "Al 3p": {"electrons_per_atom": 2.4, "centre_eV": -3.63, "lower_mark_eV": -7.1, "upper_mark_eV": -0.3}}, "states_at_the_fermi_level_per_eV_per_atom": 0.42, "mean_states_per_eV_per_atom_in_ranges_from_the_fermi_level": {"−1.5 to 0 eV": 0.47, "−0.3 to 0 eV": 0.58, "0 to 0.3 eV": 0.26, "0 to 1.5 eV": 0.31}, "shares_at_the_fermi_level_percent": {"Hf 5d": 37, "Al 3p": 29, "Pt 5d": 19, "the rest": 16}, "states_at_the_fermi_level_per_eV_per_atom_of_its_element": {"Hf 5d": 0.62, "Pt 5d": 0.16, "Al 3p": 0.48}}, "structure": {"cell": {"a": 4.256, "c": 8.634}, "sites": [["Hf", "2c", "1/3", "2/3", 0.25], ["Pt", "4f", "1/3", "2/3", 0.5875], ["Al", "2a", 0, 0, 0]], "relaxed_in": "r²SCAN", "starting_structure": "a guess, made by putting other elements into a known structure and scaling its cell"}, "ground_state": {"method": "r²SCAN", "program": "our DFT code", "energy_above_hull_meV_per_atom": 0, "magnetic_order": "none"}, "notes_on_the_results": {"notes": ["Within 1.5 eV of the Fermi level the density of states, per eV and atom and averaged over about 0.1 eV, is highest (0.74) at +1.35 eV. Within 1.5 eV of the Fermi level it is lowest (0.12) at +0.90 eV."]}, "run_times": {"this_property": ["Our DFT code, r²SCAN single point with density of states (8 atoms, 400 k-points, 2,592-point k-mesh for the density of states): 41 s on 4 vCPUs (AMD EPYC)."]}}